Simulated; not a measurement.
{"formula": "BaYGa", "space_group": "P4/nmm", "property": "magnetic ground state among collinear orders", "method": {"name": "r²SCAN", "program": "dft", "known_error": "On metals with no moment on V to Ni or in an f shell in our tests, it told rightly whether a magnet has a net moment or is an antiferromagnet in 4 of 7, gave moments to 7 of 18 that have no magnetic order, and made weak magnets' moments several times too large. Its competing phases and elements may have used any of our builds. Put on one zero, their energies agreed within 0.13 meV per atom in nine of ten, but about one magnetic run in fifty ended in another state."}, "values": {"magnetic_order": "none", "kind_of_order_is_decided_in_this_method": true, "net_moment_μB_per_formula_unit": 0.0}, "structure": {"origin_choice": 2, "cell": {"a": 5.209, "c": 7.674}, "sites": [["Ba", "2c", 0.25, 0.25, 0.3756], ["Y", "2a", 0.75, 0.25, 0], ["Ga", "2c", 0.25, 0.25, 0.8076]], "relaxed_in": "r²SCAN", "starting_structure": "a guess, made by putting other elements into a known structure and scaling its cell"}, "ground_state": {"method": "r²SCAN", "program": "dft", "energy_above_hull_meV_per_atom": 51}, "notes_on_the_results": {"notes": ["No lower state came from starting with parallel spins."]}}